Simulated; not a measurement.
{"property": "how strain changes a point defect's energies", "host": "zircon-type HfSiO4", "formula": "HfSiO4", "defect": "Ti on a site of Hf", "symbol": "Ti_Hf", "method": "Plane-wave PAW DFT, in a supercell of 180 sites with one k-point away from Γ, Gaussian smearing of 0.01 eV and no symmetry, at 0 K and without vibrations, dispersion or spin–orbit coupling. Each charge starts from its own lowest site, structure and spin, which a search of many sites, rebonded shapes and random moves had found in r²SCAN and HSE06, without strain and with an older build. HSE06 relaxed the atoms to 0.005 eV/Å without strain, and to 0.01 at each strain of the series. DD-r²SCAN and r²SCAN each moved the atoms again, without strain. Each method has its own lattice and elastic constants, and its cutoff's middle is 510 eV in HSE06, 570 eV in DD-r²SCAN and 570 eV in r²SCAN. DD-r²SCAN is a dielectric-dependent global hybrid on r²SCAN, whose 26.9% of exact exchange is the inverse of r²SCAN's optical permittivity. Each relaxed cell was searched for lower electronic states, with an open shell's net spin held. A strained one starts from the unstrained structure and magnetic order, so another form may come lower under strain. Dipoles come from the stress less the perfect supercell's, averaged over the defect's own symmetry. Charged formation energies have Kumagai and Oba's correction, with r²SCAN's static permittivity and its slope in the strain. Their dipoles take the band edge's own slope, in place of the program's estimated offset.", "known_error": "Against measurements, and as a share of their mean size, HSE06 missed the volumes of 12 dopants in Si, Ge, GaAs and diamond by 20% on average, the pressure shifts of 16 levels in Si, Ge, GaAs and InP by 19%, and the traceless dipoles of 6 defects in Si and diamond by 26%, with every clear sign right. Most of those levels' shifts are largely the band's own. No other host was checked, and so no oxide or nitride.", "definitions": "Strain and stress are positive in tension. The conventional cell's a lies along x and its b in the plane of x and y, and tensors are listed as xx, yy, zz, yz, xz and xy. The elastic dipole is minus the formation energy's slope in the strain, with the atoms' chemical potentials fixed. The relaxation volume is that energy's slope in the pressure, where 1 Å³ is 6.24 meV/GPa. It's the crystal's change of volume at a fixed number of sites. An atom's listed neighbours are only its nearest, and may leave out bonds that are over about a tenth longer. A charged defect's values depend on where its electrons go, and have the Fermi level tied to the valence band's top unless they name the conduction band. Where a strain splits either edge, dipoles and slopes take its mean, while the series takes the highest valence state and the lowest conduction one. Under biaxial strain the crystal is a film on the named plane with a free face, and under uniaxial stress a bar along the named direction with free sides, both by linear elasticity. Slopes are for the printed orientation under each equivalent plane or direction. The series takes at each sign the one that lowers the energy most, as if the defect could turn. Each charge is oriented and turned by itself, so the difference of two charges' printed slopes needn't be a level's. The values hold only for the printed form and its copies under the host's symmetry. Any form on an unlike site or along an unlike bond wasn't strained, though it can lie close in energy and have slopes of the other sign.", "notes": ["By the search it can also take the charge +1, at which it wasn't strained.", "All the methods share a supercell and k-point that needn't have the host's symmetry. Where an unpaired electron has nearly equal orbitals to choose from, that can pick one or turn the dipole."], "host_crystal": {"space_group": "I4_1/amd", "a_b_c_Å": {"HSE06": [6.591, 6.591, 5.958], "DD-r²SCAN": [6.552, 6.552, 5.937], "r²SCAN": [6.581, 6.581, 5.971]}, "volume_per_atom_Å3": {"HSE06": 10.78, "DD-r²SCAN": 10.62, "r²SCAN": 10.78}, "bulk_modulus_GPa": {"HSE06": 231, "DD-r²SCAN": 248, "r²SCAN": 235}, "elastic_constants_in_HSE06_GPa": {"C11": 438, "C12": 66, "C13": 155, "C33": 507, "C44": 116, "C66": 53}, "band_gap_eV": {"HSE06": 7.24, "DD-r²SCAN": 8.67, "r²SCAN": 5.99}, "gap_under_pressure_meV_per_GPa": {"HSE06": 24.6, "DD-r²SCAN": 24.3, "r²SCAN": 24.8}, "dipole_to_add_per_unit_charge_for_the_conduction_band_in_HSE06_eV": [5.8, 5.8, 5.3, 0.0, 0.0, 0.0]}, "states": [{"charge": 0, "net_spin_μB": 0, "structure_in_HSE06": {"point_group_within_0.1_Å": "-42m", "in_words": "One Ti has 4 O at 2.04 Å and 4 O at 2.21 Å, and lies on a site of Hf, which in the perfect crystal has 8 neighbours at a mean 2.19 Å.", "nearest_atoms_Å": ["Ti 0.00 0.00 0.00", "O 0.00 1.99 -0.42", "O 1.99 0.00 0.42", "O -1.99 0.00 0.42", "O 0.00 -1.99 -0.42", "O 0.00 -1.20 1.86", "O 1.20 0.00 -1.86", "O 0.00 1.20 1.86", "O -1.20 0.00 -1.86"]}, "Bader_charges_and_volumes_in_HSE06": "Ti +2.51 e and 7.0 Å³; the perfect host's Hf +2.85 e and 9.4 Å³; the perfect host's O -1.54 e and 13.1 Å³; the perfect host's Si +3.30 e and 2.8 Å³", "elastic_dipole_eV": {"HSE06": [-10.3, -10.3, -9.0, 0.0, 0.0, 0.0], "DD-r²SCAN": [-11.1, -11.1, -9.3, 0.0, 0.0, 0.0], "r²SCAN": [-9.6, -9.6, -8.0, 0.0, 0.0, 0.0]}, "relaxation_volume_Å3": {"HSE06": -6.9, "DD-r²SCAN": -6.9, "r²SCAN": -6.3}, "slopes_of_the_formation_energy": {"meV_per_%_of_biaxial_strain": {"(0 0 1)": {"HSE06": 151, "DD-r²SCAN": 165, "r²SCAN": 143}}, "meV_per_%_of_strain_under_uniaxial_stress": {"[1 0 0], [0 1 0]": {"HSE06": 72, "DD-r²SCAN": 78, "r²SCAN": 68}}}}, {"charge": -1, "net_spin_μB": 1, "structure_in_HSE06": {"point_group_within_0.04_Å": "-42m", "in_words": "One Ti has 8 O at 2.13 to 2.27 Å and 2 Si at 2.96 Å, and lies on a site of Hf, which in the perfect crystal has 8 neighbours at a mean 2.19 Å. The largest moments, in μB, are 0.90 on Ti.", "nearest_atoms_Å": ["Ti 0.00 0.00 0.00", "O 0.00 2.09 -0.40", "O 2.09 0.00 0.40", "O -2.09 0.00 0.40", "O 0.00 -2.09 -0.40", "O 1.22 0.00 -1.91", "O 0.00 1.22 1.91", "O -1.22 0.00 -1.91", "O 0.00 -1.22 1.91", "Si 0.00 0.00 -2.96", "Si 0.00 0.00 2.96"]}, "Bader_charges_and_volumes_in_HSE06": "Ti +2.17 e and 8.1 Å³", "elastic_dipole_eV": {"HSE06": [-0.9, -0.9, -0.9, 0.0, 0.0, 0.0], "DD-r²SCAN": [-1.1, -1.1, -0.9, 0.0, 0.0, 0.0], "r²SCAN": [-0.8, -0.8, -0.9, 0.0, 0.0, 0.0]}, "relaxation_volume_Å3": {"HSE06": -0.6, "DD-r²SCAN": -0.7, "r²SCAN": -0.5}, "relaxation_volume_with_the_Fermi_level_at_the_conduction_band_Å3": {"HSE06": -4.6, "DD-r²SCAN": -4.6, "r²SCAN": -4.5}, "slopes_of_the_formation_energy": {"meV_per_%_of_biaxial_strain": {"(0 0 1)": {"HSE06": 13, "DD-r²SCAN": 17, "r²SCAN": 10}}, "meV_per_%_of_strain_under_uniaxial_stress": {"[1 0 0], [0 1 0]": {"HSE06": 6, "DD-r²SCAN": 8, "r²SCAN": 5}}}}, {"charge": -2, "net_spin_μB": 2, "structure_in_HSE06": {"point_group_within_0.04_Å": "m", "in_words": "One Ti has 7 O at 2.12 to 2.38 Å and 1 Si at 2.88 Å, and lies 0.16 Å from a site of Hf, which in the perfect crystal has 8 neighbours at a mean 2.19 Å. The largest moments, in μB, are 1.71 on Ti.", "nearest_atoms_Å": ["Ti 0.00 0.00 0.00", "O 0.00 2.10 -0.27", "O 2.13 -0.11 0.50", "O -2.13 -0.11 0.50", "O 0.00 -2.24 -0.23", "O 1.27 -0.10 -1.91", "O -1.27 -0.10 -1.91", "O 0.00 1.13 2.09", "Si 0.00 -0.09 -2.88"]}, "Bader_charges_and_volumes_in_HSE06": "Ti +1.65 e and 9.9 Å³", "elastic_dipole_eV": {"HSE06": [7.3, 10.4, 13.2, -1.7, 0.0, 0.0], "DD-r²SCAN": [7.7, 10.8, 13.7, -1.7, 0.0, 0.0], "r²SCAN": [6.5, 9.9, 12.2, -1.7, 0.0, 0.0]}, "relaxation_volume_Å3": {"HSE06": 6.8, "DD-r²SCAN": 6.6, "r²SCAN": 6.2}, "relaxation_volume_with_the_Fermi_level_at_the_conduction_band_Å3": {"HSE06": -1.1, "DD-r²SCAN": -1.2, "r²SCAN": -1.7}, "slopes_of_the_formation_energy": {"meV_per_%_of_biaxial_strain": {"(0 0 1)": {"HSE06": -96, "DD-r²SCAN": -102, "r²SCAN": -88}}, "meV_per_%_of_strain_under_uniaxial_stress": {"[1 0 0]": {"HSE06": -29, "DD-r²SCAN": -32, "r²SCAN": -24}, "[0 1 0]": {"HSE06": -62, "DD-r²SCAN": -65, "r²SCAN": -59}}}}], "levels": [{"transition": "(0/-1)", "above_the_valence_band_eV": {"HSE06": 3.77, "DD-r²SCAN": 4.34, "r²SCAN": 3.4}, "growth_of_its_distance_from_the_valence_band_meV_per_GPa": {"HSE06": 39, "DD-r²SCAN": 39, "r²SCAN": 36}, "growth_of_its_distance_from_the_conduction_band_meV_per_GPa": {"HSE06": -15, "DD-r²SCAN": -15, "r²SCAN": -11}}, {"transition": "(-1/-2)", "above_the_valence_band_eV": {"HSE06": 6.37, "DD-r²SCAN": 7.1, "r²SCAN": 5.57}, "growth_of_its_distance_from_the_valence_band_meV_per_GPa": {"HSE06": 46, "DD-r²SCAN": 46, "r²SCAN": 42}, "growth_of_its_distance_from_the_conduction_band_meV_per_GPa": {"HSE06": -22, "DD-r²SCAN": -21, "r²SCAN": -17}}], "agreement_of_the_methods": "Each of the defect's volumes and slopes has 3 methods. Of the 14 that aren't close to zero, they agree on every sign, and their range is a median 13% of the largest size. They agree on the order of the charges' volumes.", "series_in_HSE06": {"hydrostatic_pressure": {"volume_change_%": [-1.5, 0.0, 1.5], "pressure_GPa": [3.61, 0.0, -3.33], "band_gap_eV": [7.323, 7.238, 7.152], "charge_0": {"change_in_formation_energy_meV": [-155, 0, 145], "mean_distance_from_Ti_to_its_8_nearest_O_Å": [2.114, 2.125, 2.136]}, "charge_-1": {"change_in_formation_energy_meV": [-19, 0, 7], "mean_distance_from_Ti_to_its_8_nearest_O_Å": [2.183, 2.197, 2.211]}, "charge_-2": {"change_in_formation_energy_meV": [140, 0, -155], "mean_distance_from_Ti_to_its_6_nearest_O_Å": [2.204, 2.224, 2.243]}, "(0/-1)_above_the_valence_band_eV": [3.907, 3.771, 3.633], "(-1/-2)_above_the_valence_band_eV": [6.525, 6.366, 6.203]}, "biaxial_strain_on_(0 0 1)": {"strain_%": [-2.0, -1.0, 0.0, 1.0, 2.0], "stress_GPa": [-9.11, -4.33, 0.0, 3.88, 7.31], "volume_change_per_unit_strain": 1.39, "band_gap_eV": [7.374, 7.32, 7.238, 7.15, 7.062], "rise_of_the_valence_top_beyond_its_mean_slope_meV": [-2, 1, 0, 5, 11], "charge_0": {"change_in_formation_energy_meV": [-355, -164, 0, 137, 247], "mean_distance_from_Ti_to_its_8_nearest_O_Å": [2.113, 2.119, 2.125, 2.132, 2.14]}, "charge_-1": {"change_in_formation_energy_meV": [-64, -24, 0, -1, -23], "mean_distance_from_Ti_to_its_8_nearest_O_Å": [2.179, 2.188, 2.197, 2.207, 2.217]}, "charge_-2": {"change_in_formation_energy_meV": [154, 83, 0, -114, -247], "mean_distance_from_Ti_to_its_6_nearest_O_Å": [2.181, 2.202, 2.224, 2.246, 2.269]}, "(0/-1)_above_the_valence_band_eV": [4.063, 3.911, 3.771, 3.633, 3.501], "(-1/-2)_above_the_valence_band_eV": [6.584, 6.473, 6.366, 6.253, 6.141]}, "uniaxial_stress_along_[1 0 0]_unless_another_is_named": {"strain_%": [-1.0, 0.0, 1.0], "stress_GPa": [-4.05, 0.0, 3.74], "volume_change_per_unit_strain": 0.66, "band_gap_eV": [7.277, 7.238, 7.197], "charge_0": {"change_in_formation_energy_meV": [-78, 0, 66], "mean_distance_from_Ti_to_its_8_nearest_O_Å": [2.122, 2.125, 2.128]}, "charge_-1": {"change_in_formation_energy_meV": [-11, 0, 0], "mean_distance_from_Ti_to_its_8_nearest_O_Å": [2.193, 2.197, 2.202]}, "charge_-2": {"direction": ["[1 0 0]", null, "[0 1 0]"], "change_in_formation_energy_meV": [23, 0, -69], "mean_distance_from_Ti_to_its_6_nearest_O_Å": [2.211, 2.224, 2.232]}, "(0/-1)_above_the_valence_band_eV": [3.838, 3.771, 3.705], "(-1/-2)_above_the_valence_band_eV": [6.4, 6.366, 6.297]}}, "run_times": ["HSE06 relaxation and search for lower states of the perfect supercell, in the DFT code (180 atoms): 38 s on one H200.", "HSE06 relaxation and search for lower states, in the DFT code, 3 runs (180 atoms): 38 to 49 s each on one H200.", "HSE06 relaxations and searches for lower states under strain of the perfect supercell, in the DFT code, 4 runs (180 atoms): 69 to 143 s each on one H200.", "HSE06 relaxations and searches for lower states under strain, in the DFT code, 3 runs (180 atoms): 240 to 311 s each on one H200.", "DD-r²SCAN relaxation and search for lower states of the perfect supercell, in the DFT code (180 atoms): 55 s on one H200.", "DD-r²SCAN relaxation and search for lower states, in the DFT code, 3 runs (180 atoms): 55 to 70 s each on one H200.", "r²SCAN relaxation and search for lower states of the perfect supercell, in the DFT code (180 atoms): 201 s on 16 vCPUs (AMD EPYC).", "r²SCAN relaxation and search for lower states, in the DFT code, 3 runs (180 atoms): 134 to 561 s each on 16 vCPUs (AMD EPYC, Intel Xeon)."]}